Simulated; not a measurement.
{"material": "R32 Ni₃Se₂(10-11) on R3m BaTiO₃(11-20)", "family": "metals on semiconductors and insulators", "design": {"substrate": "BaTiO3 R3m", "film": "Ni3Se2", "fit": 1}, "method": "One abrupt interface between two stoichiometric slabs in vacuum, at 0 K, with the film strained to the substrate. Indices are on the axes of each space group's standard setting. Each crystal was relaxed beforehand in r²SCAN+rVV10 in VASP. The learned potential PET-MAD ranked its faces and endings, and with D3 chose the arrangement, and but for magnetic metals and some other magnets set the film's thinning and inner displacements and each slab's far face, which DFT holds as they are. r²SCAN+rVV10 in our DFT code (PAW, 480 eV, dipole correction) relaxed up to 6 Å on each side of the interface, and the same atoms of each slab alone, for up to three pairs of endings. The values are those of the pair with the highest work of separation less the cost of its two cuts, which is the potential's less what the bare slabs gain in DFT. Band edges are those of the unstrained bulk crystals in HSE06, plus any spin–orbit shift from r²SCAN in VASP, lined up by the atoms' potentials in each slab's middle, and followed to the interface along any field there.", "check_against_measurements": {"summary": "The barriers were compared with published measurements on 249 pairs, whatever face was measured and with a pair's two barriers related by its measured gap, and were 0.45 eV off for electrons and 0.53 for holes (root mean square), with the largest misses on wide gaps. Their differences between two substrates under one metal beat predicting none, though for electrons only narrowly without the gaps of over 5 eV, but those between two metals on one substrate didn't: they were 0.44 eV off against 0.38, though 70% of those measured at 0.2 eV or more had the right sign. The works were compared with those of 62 pairs, mostly from liquid drops on ceramics or glass and then raised by 28% (the median by which the solid metals' calculated surface energies exceed their liquids' measured surface tensions), and were 0.76 J/m² too high on average, most of all on nitrides, SiC and diamond, and their differences were worse than predicting none (1.04 against 0.54 J/m²). The dipole is unchecked. Where two metals' barriers were calculated to differ by 0.65 eV or more, the measured difference was typically a third of that, so a ranking of metals is the calculation's, and may not hold in real contacts. The 25 electron barriers that were calculated at 0.6 eV or less, with 1.5 eV or more for holes, were 0.5 eV too low on average. About a fifth of the library was added after this comparison: most of its magnets, ordered alloys and semimetals, every crystal of over 24 atoms, and those with Pr, Nd or a noble gas. Eleven electron barriers with those metals, seven of them Cr's, were then 0.77 eV off, or 0.43 without Cr on BN, which was 2.2 eV too low. Three more were stopped unfinished.", "properties": {"electron barrier": {"bar": "missed, with an error in a change of substrate of 0.63 eV, against a bar of 0.40 and 1.31 for predicting no change", "least_change_taken_as_resolved": "0.65 eV"}, "hole barrier": {"bar": "missed, with an error in a change of substrate of 0.80 eV, against a bar of 0.40 and 1.71 for predicting no change", "least_change_taken_as_resolved": "0.8 eV"}}, "failed": {"a barrier's change between two metals on one substrate": "an error of 0.44 eV, against a bar of 0.40 and 0.38 for predicting no change", "work of separation": "an error in a change of 1.04 J/m², against a bar of 0.45 and 0.54 for predicting no change"}}, "known_limit": "Against measurements of liquid metals on crystals with a gap, this method's works of separation did worse than predicting no change. They are those of ideal, clean faces, and can be many times the measured ones, above all on diamond, SiC and nitrides.", "warnings": ["Nothing tests how far the two crystals would react in time, or whether this interface could be grown. Other faces, endings or oxygen contents can give very different values."], "caution": "Some of these results are doubtful; see the notes after them.", "substrate": {"formula": "BaTiO3", "space_group": "R3m", "lattice_lengths_A": [5.654, 5.654, 6.944], "face": "(11-20)", "cells_in_the_ending": 1, "outer_planes_before_relaxing": "O, BaTiO at 1.4 Å, O₂ at 2.8 Å (the cut goes through a plane of O₂, and leaves it partly filled, with O)", "on_the_relaxed_bare_face": "each element's outermost atom lies at a depth of 0.0 Å for O, 1.0 Å for Ba and 1.2 Å for Ti", "hse06_gap_eV": 3.67, "r2scan_rvv10_gap_without_spin_orbit_coupling_eV": 2.6, "spin_orbit_coupling_included": true, "bare_ionisation_energy_eV": 7.08, "bare_electron_affinity_eV": 3.42}, "film": {"formula": "Ni3Se2", "space_group": "R32", "lattice_lengths_A": [5.96, 5.96, 7.173], "face": "(10-11)", "cells_in_the_ending": 1, "outer_planes_before_relaxing": "NiSe, Ni at 1.1 Å, NiSe at 2.1 Å", "on_the_relaxed_bare_face": "each element's outermost atom lies at a depth of 0.0 Å for Se and 0.3 Å for Ni", "note": "The lattice lengths are the unstrained crystal's, and the bare levels the strained film's.", "bare_work_function_eV": 4.64}, "fit": "4 cells of Ni₃Se₂(10-11) on 3 of BaTiO₃(11-20), with [10-1-2] along [1-102], in 68.0 Å² and 165 atoms; the film is strained by +0.7% and −3.9% in the plane and +1.7% along its normal", "values": {"electron_barrier_eV": 0.39, "hole_barrier_eV": 3.27, "work_of_separation_J_per_m2": 0.96, "shortest_distance_across_A": 1.9, "interface_dipole_eV": 0.83}, "standard_errors": {"electron_barrier_eV": 0.2, "hole_barrier_eV": 0.2, "interface_dipole_eV": 0.2}, "definitions": {"electron_barrier_eV": "The substrate's conduction edge less the Fermi level.", "hole_barrier_eV": "The Fermi level less the substrate's valence edge.", "work_of_separation_J_per_m2": "The energy to part the interface into two relaxed slabs, with the film still strained.", "shortest_distance_across_A": "The shortest distance between an atom of the substrate and one of the film.", "interface_dipole_eV": "How far joining raises the film's levels against the substrate's, from where a common vacuum level puts them.", "standard_errors": "Rough allowances for tied endings, a field in a slab, charge in r²SCAN's bands or a semimetal's gap on the k-mesh. They aren't statistical, and leave out the method's own error."}, "search": ["the learned potential PET-MAD, with D3's dispersion, relaxed 32 placings, and has a work of separation of 1.12 J/m² for this one", "BaTiO₃ ends, before relaxing and in one cell of its face, in O, BaTiO at 1.4 Å, O₂ at 2.8 Å (the cut goes through a plane of O₂, and leaves it partly filled, with O)", "Ni₃Se₂ ends, before relaxing and in one cell of its face, in NiSe, Ni at 1.1 Å, NiSe at 2.1 Å", "Ni₃Se₂ is chiral, and the search may have laid it in either hand"], "other_endings": [], "bonding": "shortest distance across 1.90 Å (Ni–O, the film's atom first); contacts within 1.17 times their covalent radii and 0.7 Å of both atoms' shortest: Ni–O 4.4 per nm² at 1.90–2.00 Å, Se–Ba 7.4 per nm² at 3.31–3.83 Å, Ni–Ba 2.9 per nm² at 3.35–3.85 Å", "structure": {"cell_A": [[0.015, 5.664, 0.0], [-12.005, 0.0, 0.0], [0.0, 0.0, 46.08]], "symbols": "O Ba Ti O O O Ba Ti O O O Ba Ti O O O Ba Ti O O O Ba Ti O O O Ba Ti O O O Ba Ti O O O Ba Ti O O O Ba Ti O O O Ba Ti O O O Ba Ti O O O Ba Ti O O O Ba Ti O O O Ba Ti O O O Ba Ti O O O Ba Ti O O O Ba Ti O O O Ba Ti O O O Ba Ti O O O Ba Ti O O O Ba Ti O O Se Ni Ni Ni Se Se Ni Ni Ni Se Se Ni Ni Ni Se Se Ni Ni Ni Se Se Ni Ni Ni Se Se Ni Ni Ni Se Se Ni Ni Ni Se Se Ni Ni Ni Se Se Ni Ni Ni Se Se Ni Ni Ni Se Se Ni Ni Ni Se Se Ni Ni Ni Se", "substrate_atoms": 105, "positions_from_the_learned_potential_A": [[-6.03, 4.23, 7.07], [-4.01, 5.64, 8.1], [-6.0, 3.03, 8.33], [-4.04, 2.67, 8.25], [-6.03, 4.16, 9.74], [-6.05, 1.24, 9.59], [-4.0, 2.82, 11.1], [-5.95, 0.08, 11.05], [-4.06, 5.61, 11.05], [-6.04, 1.34, 12.47], [-6.03, 4.17, 12.5], [-3.99, 5.66, 13.9], [-5.96, 2.89, 13.9], [-4.06, 2.77, 13.9], [-6.03, 4.17, 15.29], [-6.04, 1.34, 15.33], [-4.0, 2.83, 16.72], [-5.96, 0.05, 16.72], [-4.05, 5.6, 16.72], [-6.04, 1.34, 18.12], [-6.03, 4.17, 18.16], [-3.99, 5.66, 19.55], [-5.96, 2.89, 19.55], [-4.06, 2.77, 19.55], [-6.04, 4.17, 20.94], [-6.04, 1.35, 21.04], [-3.99, 2.81, 22.34], [-5.95, 0.06, 22.39], [-4.08, 5.6, 22.41], [-6.06, 1.24, 23.9], [-6.09, 4.14, 23.73], [-3.96, 5.6, 25.29], [-5.93, 2.95, 25.08], [-4.06, 2.74, 25.06], [-5.87, 4.16, 26.41], [-2.03, 4.23, 7.07], [-0.0, 5.64, 8.1], [-2.0, 3.03, 8.33], [-0.04, 2.67, 8.25], [-2.03, 4.16, 9.74], [-2.04, 1.24, 9.59], [0.0, 2.82, 11.1], [-1.94, 0.08, 11.05], [-0.06, 5.61, 11.05], [-2.04, 1.34, 12.47], [-2.03, 4.17, 12.5], [0.01, 5.66, 13.9], [-1.95, 2.89, 13.9], [-0.06, 2.77, 13.9], [-2.03, 4.17, 15.29], [-2.04, 1.34, 15.33], [0.0, 2.83, 16.72], [-1.96, 0.05, 16.72], [-0.05, 5.6, 16.72], [-2.04, 1.34, 18.12], [-2.03, 4.17, 18.16], [0.01, 5.66, 19.55], [-1.95, 2.89, 19.55], [-0.06, 2.77, 19.55], [-2.03, 4.16, 20.99], [-2.04, 1.32, 20.99], [-11.99, 2.8, 22.36], [-1.92, 5.62, 22.36], [-0.06, 5.58, 22.4], [-2.03, 1.38, 23.7], [-2.04, 4.28, 23.91], [-0.04, 5.62, 25.32], [-1.95, 2.62, 25.06], [-0.06, 2.74, 25.09], [-2.06, 1.45, 26.43], [-10.03, 4.23, 7.07], [-8.01, 5.64, 8.1], [-10.0, 3.03, 8.33], [-8.04, 2.67, 8.25], [-10.03, 4.16, 9.74], [-10.05, 1.24, 9.59], [-8.0, 2.82, 11.1], [-9.95, 0.08, 11.05], [-8.06, 5.61, 11.05], [-10.04, 1.34, 12.47], [-10.04, 4.17, 12.5], [-7.99, 5.66, 13.9], [-9.96, 2.89, 13.9], [-8.06, 2.77, 13.9], [-10.04, 4.17, 15.29], [-10.04, 1.34, 15.33], [-8.0, 2.83, 16.72], [-9.97, 0.05, 16.72], [-8.06, 5.6, 16.72], [-10.04, 1.34, 18.12], [-10.04, 4.17, 18.16], [-7.99, 5.66, 19.55], [-9.96, 2.89, 19.55], [-8.06, 2.77, 19.55], [-10.03, 4.16, 20.95], [-10.05, 1.34, 21.03], [-8.01, 2.82, 22.36], [-9.95, 0.06, 22.41], [-8.07, 5.62, 22.41], [-10.06, 1.26, 23.88], [-9.99, 4.16, 23.78], [-8.01, 5.63, 25.32], [-9.99, 2.97, 25.15], [-8.08, 2.69, 25.26], [-10.25, 4.13, 26.5], [-10.71, 4.39, 39.01], [-11.56, 2.29, 38.69], [-0.24, 0.11, 37.83], [-8.38, 0.91, 36.72], [-10.67, 1.47, 36.69], [-10.65, 4.48, 34.64], [-11.4, 2.28, 34.61], [-0.2, 0.15, 33.55], [-8.42, 0.87, 32.54], [-10.67, 1.5, 32.43], [-10.71, 4.47, 30.41], [-11.42, 2.27, 30.31], [-0.17, 0.15, 29.18], [-11.22, 3.72, 28.15], [-10.61, 1.5, 28.11], [-4.71, 4.39, 39.01], [-5.56, 2.29, 38.69], [-6.24, 0.11, 37.83], [-2.37, 0.91, 36.72], [-4.67, 1.47, 36.69], [-4.64, 4.48, 34.64], [-5.4, 2.28, 34.61], [-6.2, 0.15, 33.55], [-2.39, 0.87, 32.46], [-4.64, 1.5, 32.44], [-4.63, 4.47, 30.36], [-5.37, 2.29, 30.34], [-6.23, 0.17, 29.36], [-5.54, 3.71, 28.22], [-4.72, 1.53, 28.2], [-1.71, 1.56, 39.01], [-2.55, 5.13, 38.69], [-3.23, 2.95, 37.83], [-11.37, 3.74, 36.72], [-1.66, 4.3, 36.69], [-1.65, 1.65, 34.64], [-2.39, 5.11, 34.61], [-3.19, 2.98, 33.55], [-11.42, 3.69, 32.49], [-1.66, 4.33, 32.42], [-1.67, 1.63, 30.34], [-2.36, 5.1, 30.27], [-3.18, 3.0, 29.2], [-2.39, 0.86, 28.18], [-1.6, 4.31, 28.08], [-7.72, 1.56, 39.01], [-8.56, 5.13, 38.69], [-9.23, 2.95, 37.83], [-5.37, 3.74, 36.72], [-7.67, 4.3, 36.69], [-7.65, 1.65, 34.64], [-8.39, 5.11, 34.61], [-9.19, 2.98, 33.55], [-5.37, 3.7, 32.48], [-7.63, 4.31, 32.5], [-7.63, 1.66, 30.51], [-8.43, 5.09, 30.52], [-9.21, 2.98, 29.43], [-8.49, 0.88, 28.51], [-7.77, 4.4, 28.39]], "relaxed_positions_A": [[-6.03, 4.23, 7.07], [-4.01, 5.64, 8.1], [-6.0, 3.03, 8.33], [-4.04, 2.67, 8.25], [-6.03, 4.16, 9.74], [-6.05, 1.24, 9.59], [-4.0, 2.82, 11.1], [-5.95, 0.08, 11.05], [-4.06, 5.61, 11.05], [-6.04, 1.34, 12.47], [-6.03, 4.17, 12.5], [-3.99, 5.66, 13.9], [-5.96, 2.89, 13.9], [-4.06, 2.77, 13.9], [-6.03, 4.17, 15.29], [-6.04, 1.34, 15.33], [-4.0, 2.83, 16.72], [-5.96, 0.05, 16.72], [-4.05, 5.6, 16.72], [-6.04, 1.34, 18.12], [-6.03, 4.17, 18.16], [-3.99, 5.66, 19.55], [-5.96, 2.89, 19.55], [-4.06, 2.77, 19.55], [-6.04, 4.17, 20.93], [-6.04, 1.36, 21.02], [-3.99, 2.81, 22.34], [-5.95, 0.06, 22.4], [-4.07, 5.6, 22.39], [-6.03, 1.24, 23.89], [-6.08, 4.15, 23.71], [-3.95, 5.61, 25.28], [-5.98, 2.98, 25.08], [-4.02, 2.78, 25.05], [-5.84, 4.19, 26.39], [-2.03, 4.23, 7.07], [-0.0, 5.64, 8.1], [-2.0, 3.03, 8.33], [-0.04, 2.67, 8.25], [-2.03, 4.16, 9.74], [-2.04, 1.24, 9.59], [0.0, 2.82, 11.1], [-1.94, 0.08, 11.05], [-0.06, 5.61, 11.05], [-2.04, 1.34, 12.47], [-2.03, 4.17, 12.5], [0.01, 5.66, 13.9], [-1.95, 2.89, 13.9], [-0.06, 2.77, 13.9], [-2.03, 4.17, 15.29], [-2.04, 1.34, 15.33], [0.0, 2.83, 16.72], [-1.96, 0.05, 16.72], [-0.05, 5.6, 16.72], [-2.04, 1.34, 18.12], [-2.03, 4.17, 18.16], [0.01, 5.66, 19.55], [-1.95, 2.89, 19.55], [-0.06, 2.77, 19.55], [-2.03, 4.18, 20.97], [-2.04, 1.34, 20.96], [-11.99, 2.81, 22.35], [-1.91, 5.63, 22.37], [-0.05, 5.6, 22.38], [-2.03, 1.4, 23.68], [-2.03, 4.32, 23.86], [-0.04, 5.64, 25.32], [-2.0, 2.63, 25.07], [-0.04, 2.78, 25.06], [-2.04, 1.46, 26.42], [-10.03, 4.23, 7.07], [-8.01, 5.64, 8.1], [-10.0, 3.03, 8.33], [-8.04, 2.67, 8.25], [-10.03, 4.16, 9.74], [-10.05, 1.24, 9.59], [-8.0, 2.82, 11.1], [-9.95, 0.08, 11.05], [-8.06, 5.61, 11.05], [-10.04, 1.34, 12.47], [-10.04, 4.17, 12.5], [-7.99, 5.66, 13.9], [-9.96, 2.89, 13.9], [-8.06, 2.77, 13.9], [-10.04, 4.17, 15.29], [-10.04, 1.34, 15.33], [-8.0, 2.83, 16.72], [-9.97, 0.05, 16.72], [-8.06, 5.6, 16.72], [-10.04, 1.34, 18.12], [-10.04, 4.17, 18.16], [-7.99, 5.66, 19.55], [-9.96, 2.89, 19.55], [-8.06, 2.77, 19.55], [-10.03, 4.17, 20.93], [-10.04, 1.35, 21.02], [-8.01, 2.82, 22.36], [-9.94, 0.07, 22.41], [-8.06, 5.63, 22.39], [-10.05, 1.26, 23.88], [-9.98, 4.17, 23.75], [-8.02, 5.65, 25.32], [-10.04, 3.0, 25.15], [-8.04, 2.72, 25.24], [-10.23, 4.17, 26.48], [-10.74, 4.36, 38.98], [-11.59, 2.26, 38.67], [-0.27, 0.08, 37.81], [-8.41, 0.87, 36.69], [-10.7, 1.43, 36.67], [-10.68, 4.45, 34.62], [-11.43, 2.24, 34.59], [-0.23, 0.11, 33.53], [-8.44, 0.84, 32.52], [-10.7, 1.47, 32.41], [-10.75, 4.47, 30.39], [-11.44, 2.26, 30.28], [-0.21, 0.15, 29.16], [-11.26, 3.72, 28.14], [-10.63, 1.49, 28.08], [-4.74, 4.36, 38.98], [-5.59, 2.26, 38.67], [-6.27, 0.08, 37.81], [-2.4, 0.87, 36.69], [-4.7, 1.43, 36.67], [-4.67, 4.45, 34.62], [-5.42, 2.24, 34.59], [-6.23, 0.11, 33.53], [-2.41, 0.84, 32.45], [-4.67, 1.47, 32.42], [-4.65, 4.47, 30.34], [-5.38, 2.28, 30.32], [-6.25, 0.17, 29.35], [-5.54, 3.71, 28.23], [-4.74, 1.52, 28.16], [-1.74, 1.53, 38.98], [-2.58, 5.09, 38.67], [-3.26, 2.91, 37.81], [-11.4, 3.7, 36.69], [-1.69, 4.27, 36.67], [-1.68, 1.61, 34.62], [-2.42, 5.07, 34.59], [-3.22, 2.95, 33.53], [-11.45, 3.65, 32.47], [-1.69, 4.31, 32.4], [-1.69, 1.63, 30.33], [-2.39, 5.1, 30.25], [-3.2, 3.0, 29.18], [-2.4, 0.87, 28.19], [-1.62, 4.29, 28.02], [-7.75, 1.53, 38.98], [-8.58, 5.09, 38.67], [-9.26, 2.91, 37.81], [-5.4, 3.7, 36.69], [-7.69, 4.27, 36.67], [-7.68, 1.61, 34.62], [-8.42, 5.07, 34.59], [-9.22, 2.95, 33.53], [-5.4, 3.67, 32.46], [-7.66, 4.29, 32.48], [-7.64, 1.67, 30.5], [-8.47, 5.09, 30.49], [-9.24, 2.98, 29.41], [-8.51, 0.88, 28.51], [-7.79, 4.4, 28.37]], "largest_force_eV_per_A": 0.075}, "notes_on_the_results": {"warnings": ["BaTiO₃'s bare levels, and so the dipole, are those of its partly filled plane, and may be far from a real surface's. So may the line-up, where the crystals hardly bond.", "The Fermi level has reached r²SCAN's own conduction band, whose carriers hold it back, so the barriers are less sure. The edges are read just behind the relaxed atoms.", "The joined cell has rearranged, moving an atom of O in BaTiO₃ by 2.7 Å, and another search could end elsewhere.", "Alone, the slab of BaTiO₃ has rearranged, moving an atom of O by 2.8 Å, much as in the joined cell. Its bare levels are that slab's, and the work is measured against it."]}, "run_times": ["structure search with the learned potential PET-MAD and D3 (165 atoms): 413 s on 16 vCPUs (AMD EPYC).", "r²SCAN+rVV10 potentials and edges of a bulk crystal in our DFT code (5 atoms): 8 s on 16 vCPUs (Intel Xeon).", "HSE06 band edges of a bulk crystal in our DFT code (5 atoms): 6 s on 16 vCPUs (AMD EPYC).", "r²SCAN+rVV10 relaxation of a slab in our DFT code, 3 runs (60 to 165 atoms): 98 to 827 s each on 16 vCPUs (Intel Xeon).", "r²SCAN+rVV10 single point of a slab in our DFT code (165 atoms): 237 s on 60 vCPUs (Intel Xeon).", "r²SCAN+rVV10 single point of a slab in our DFT code, 2 runs (60 to 105 atoms): 172 to 322 s each on 16 vCPUs (Intel Xeon)."]}